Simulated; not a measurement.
{"material": "Fm-3m HfN(100) on Pnma BaCl₂(100)", "family": "metals on semiconductors and insulators", "design": {"substrate": "BaCl2", "film": "HfN", "fit": 1}, "method": "One abrupt interface between two stoichiometric slabs in vacuum, at 0 K, with the film strained to the substrate. Indices are on the axes of each space group's standard setting. Each crystal was relaxed beforehand in r²SCAN+rVV10 in VASP. The learned potential PET-MAD ranked its faces and endings, and with D3 chose the arrangement, and but for magnetic metals and some other magnets set the film's thinning and inner displacements and each slab's far face, which DFT holds as they are. r²SCAN+rVV10 in our DFT code (PAW, 480 eV, dipole correction) relaxed up to 6 Å on each side of the interface, and the same atoms of each slab alone, for up to three pairs of endings. The values are those of the pair with the highest work of separation less the cost of its two cuts, which is the potential's less what the bare slabs gain in DFT. Band edges are those of the unstrained bulk crystals in HSE06, plus any spin–orbit shift from r²SCAN in VASP, lined up by the atoms' potentials in each slab's middle, and followed to the interface along any field there.", "check_against_measurements": {"summary": "The barriers were compared with published measurements on 249 pairs, whatever face was measured and with a pair's two barriers related by its measured gap, and were 0.45 eV off for electrons and 0.53 for holes (root mean square), with the largest misses on wide gaps. Their differences between two substrates under one metal beat predicting none, though for electrons only narrowly without the gaps of over 5 eV, but those between two metals on one substrate didn't: they were 0.44 eV off against 0.38, though 70% of those measured at 0.2 eV or more had the right sign. The works were compared with those of 62 pairs, mostly from liquid drops on ceramics or glass and then raised by 28% (the median by which the solid metals' calculated surface energies exceed their liquids' measured surface tensions), and were 0.76 J/m² too high on average, most of all on nitrides, SiC and diamond, and their differences were worse than predicting none (1.04 against 0.54 J/m²). The dipole is unchecked. Where two metals' barriers were calculated to differ by 0.65 eV or more, the measured difference was typically a third of that, so a ranking of metals is the calculation's, and may not hold in real contacts. The 25 electron barriers that were calculated at 0.6 eV or less, with 1.5 eV or more for holes, were 0.5 eV too low on average. About a fifth of the library was added after this comparison: most of its magnets, ordered alloys and semimetals, every crystal of over 24 atoms, and those with Pr, Nd or a noble gas. Eleven electron barriers with those metals, seven of them Cr's, were then 0.77 eV off, or 0.43 without Cr on BN, which was 2.2 eV too low. Three more were stopped unfinished.", "properties": {"electron barrier": {"bar": "missed, with an error in a change of substrate of 0.63 eV, against a bar of 0.40 and 1.31 for predicting no change", "least_change_taken_as_resolved": "0.65 eV"}, "hole barrier": {"bar": "missed, with an error in a change of substrate of 0.80 eV, against a bar of 0.40 and 1.71 for predicting no change", "least_change_taken_as_resolved": "0.8 eV"}}, "failed": {"a barrier's change between two metals on one substrate": "an error of 0.44 eV, against a bar of 0.40 and 0.38 for predicting no change", "work of separation": "an error in a change of 1.04 J/m², against a bar of 0.45 and 0.54 for predicting no change"}}, "known_limit": "Against measurements of liquid metals on crystals with a gap, this method's works of separation did worse than predicting no change. They are those of ideal, clean faces, and can be many times the measured ones, above all on diamond, SiC and nitrides.", "warnings": ["Nothing tests how far the two crystals would react in time, or whether this interface could be grown. Other faces, endings or oxygen contents can give very different values."], "substrate": {"formula": "BaCl2", "space_group": "Pnma", "lattice_lengths_A": [7.823, 4.708, 9.422], "face": "(100)", "cells_in_the_ending": 1, "outer_planes_before_relaxing": "Cl, Cl at 0.9 Å, Ba₂ at 1.7 Å, Cl at 2.6 Å", "on_the_relaxed_bare_face": "each element's outermost atom lies at a depth of 0.0 Å for Cl and 1.2 Å for Ba", "hse06_gap_eV": 6.25, "r2scan_rvv10_gap_without_spin_orbit_coupling_eV": 5.46, "spin_orbit_coupling_included": true, "bare_ionisation_energy_eV": 8.26, "bare_electron_affinity_eV": 2.01}, "film": {"formula": "HfN", "space_group": "Fm-3m", "lattice_lengths_A": [4.514, 4.514, 4.514], "face": "(100)", "cells_in_the_ending": 1, "outer_planes_before_relaxing": "HfN, HfN at 2.3 Å", "on_the_relaxed_bare_face": "each element's outermost atom lies at a depth of 0.0 Å for N and 0.2 Å for Hf", "note": "The lattice lengths are the unstrained crystal's, and the bare levels the strained film's.", "bare_work_function_eV": 2.13}, "fit": "9 cells of HfN(100) on 2 of BaCl₂(100), with [01-1] along [010], in 88.7 Å² and 168 atoms; the film is strained by −1.6% and −1.7% in the plane and +0.7% along its normal", "values": {"electron_barrier_eV": 0.93, "hole_barrier_eV": 5.32, "work_of_separation_J_per_m2": 0.71, "shortest_distance_across_A": 2.68, "interface_dipole_eV": -0.81}, "standard_errors": {}, "definitions": {"electron_barrier_eV": "The substrate's conduction edge less the Fermi level.", "hole_barrier_eV": "The Fermi level less the substrate's valence edge.", "work_of_separation_J_per_m2": "The energy to part the interface into two relaxed slabs, with the film still strained.", "shortest_distance_across_A": "The shortest distance between an atom of the substrate and one of the film.", "interface_dipole_eV": "How far joining raises the film's levels against the substrate's, from where a common vacuum level puts them."}, "search": ["the learned potential PET-MAD, with D3's dispersion, relaxed 32 placings, and has a work of separation of 0.71 J/m² for this one", "BaCl₂ ends, before relaxing and in one cell of its face, in Cl, Cl at 0.9 Å, Ba₂ at 1.7 Å, Cl at 2.6 Å", "HfN ends, before relaxing and in one cell of its face, in HfN, HfN at 2.3 Å"], "other_endings": [], "bonding": "shortest distance across 2.68 Å (Hf–Cl, the film's atom first); contacts within 1.17 times their covalent radii and 0.7 Å of both atoms' shortest: Hf–Cl 4.5 per nm² at 2.68–2.76 Å, Hf–Ba 6.8 per nm² at 4.03–4.46 Å", "structure": {"cell_A": [[9.415, 0.0, 0.0], [0.0, 9.422, 0.0], [0.0, 0.0, 46.08]], "symbols": "Cl Cl Ba Ba Cl Cl Cl Cl Ba Ba Cl Cl Cl Cl Ba Ba Cl Cl Cl Cl Ba Ba Cl Cl Cl Cl Ba Ba Cl Cl Cl Cl Ba Ba Cl Cl Cl Cl Ba Ba Cl Cl Cl Cl Ba Ba Cl Cl Cl Cl Ba Ba Cl Cl Cl Cl Ba Ba Cl Cl Hf N Hf N Hf N Hf N Hf N Hf N Hf N Hf N Hf N Hf N Hf N Hf N Hf N Hf N Hf N Hf N Hf N Hf N Hf N Hf N Hf N Hf N Hf N Hf N Hf N Hf N Hf N Hf N Hf N Hf N Hf N Hf N Hf N Hf N Hf N Hf N Hf N Hf N Hf N Hf N Hf N Hf N Hf N Hf N Hf N Hf N Hf N Hf N Hf N Hf N Hf N Hf N Hf N Hf N", "substrate_atoms": 60, "positions_from_the_learned_potential_A": [[1.18, 3.01, 6.79], [1.18, 8.67, 7.05], [1.18, 5.86, 8.29], [3.53, 1.21, 8.02], [3.53, 4.16, 9.09], [3.53, 7.83, 9.83], [1.18, 1.58, 10.38], [1.18, 5.38, 11.33], [1.18, 8.3, 12.12], [3.53, 3.59, 12.14], [3.53, 0.65, 12.96], [3.53, 6.33, 13.86], [1.18, 3.1, 14.32], [1.18, 8.77, 15.21], [1.18, 5.83, 16.03], [3.53, 1.12, 16.05], [3.53, 4.06, 16.87], [3.53, 7.81, 17.77], [1.18, 1.61, 18.23], [1.18, 5.36, 19.12], [1.18, 8.3, 19.95], [3.53, 3.59, 19.96], [3.49, 0.67, 20.85], [3.43, 6.25, 21.76], [1.18, 3.09, 22.53], [1.18, 8.85, 23.26], [1.18, 5.87, 24.03], [3.56, 1.18, 23.86], [3.79, 4.06, 25.11], [3.77, 7.56, 25.2], [5.89, 3.01, 6.79], [5.89, 8.67, 7.05], [5.88, 5.86, 8.29], [8.24, 1.21, 8.02], [8.24, 4.16, 9.09], [8.24, 7.83, 9.83], [5.89, 1.58, 10.38], [5.88, 5.38, 11.33], [5.88, 8.3, 12.12], [8.24, 3.59, 12.14], [8.24, 0.65, 12.96], [8.24, 6.33, 13.86], [5.88, 3.1, 14.32], [5.88, 8.77, 15.21], [5.88, 5.83, 16.03], [8.24, 1.12, 16.05], [8.24, 4.06, 16.87], [8.24, 7.81, 17.77], [5.88, 1.61, 18.23], [5.88, 5.36, 19.12], [5.88, 8.3, 19.95], [8.24, 3.59, 19.96], [8.28, 0.67, 20.85], [8.35, 6.26, 21.76], [5.89, 3.06, 22.28], [5.89, 8.89, 22.98], [5.89, 5.88, 23.73], [8.21, 1.18, 23.86], [7.98, 4.06, 25.11], [8.01, 7.56, 25.2], [5.89, 2.67, 39.06], [4.32, 4.24, 39.29], [4.32, 4.24, 36.9], [5.89, 2.67, 36.91], [5.88, 2.67, 34.63], [4.31, 4.24, 34.63], [4.32, 4.25, 32.33], [5.88, 2.67, 32.39], [5.88, 2.69, 30.1], [4.32, 4.24, 30.03], [4.3, 4.23, 27.81], [5.89, 2.66, 27.72], [9.03, 2.67, 39.06], [7.46, 4.24, 39.29], [7.45, 4.24, 36.9], [9.02, 2.67, 36.91], [9.02, 2.67, 34.63], [7.45, 4.24, 34.63], [7.45, 4.25, 32.33], [9.02, 2.67, 32.41], [9.01, 2.68, 30.13], [7.45, 4.24, 30.03], [7.47, 4.23, 27.81], [9.04, 2.65, 27.79], [2.75, 2.67, 39.06], [1.18, 4.24, 39.29], [1.18, 4.24, 36.9], [2.75, 2.67, 36.91], [2.74, 2.67, 34.63], [1.18, 4.24, 34.63], [1.17, 4.24, 32.35], [2.75, 2.67, 32.41], [2.76, 2.68, 30.13], [1.18, 4.25, 30.09], [1.18, 4.23, 27.97], [2.74, 2.65, 27.79], [5.89, 8.95, 39.06], [4.32, 1.1, 39.29], [4.32, 1.1, 36.9], [5.89, 8.95, 36.91], [5.88, 8.96, 34.63], [4.31, 1.1, 34.63], [4.32, 1.1, 32.34], [5.88, 8.95, 32.39], [5.88, 8.93, 30.1], [4.32, 1.1, 30.08], [4.32, 1.1, 27.96], [5.89, 8.96, 27.73], [9.03, 8.95, 39.06], [7.46, 1.1, 39.29], [7.45, 1.1, 36.9], [9.02, 8.95, 36.91], [9.02, 8.96, 34.63], [7.45, 1.1, 34.63], [7.45, 1.1, 32.34], [9.02, 8.95, 32.41], [9.01, 8.94, 30.14], [7.44, 1.1, 30.07], [7.45, 1.1, 27.95], [9.04, 8.97, 27.81], [2.75, 8.95, 39.06], [1.18, 1.1, 39.29], [1.18, 1.1, 36.9], [2.75, 8.95, 36.91], [2.74, 8.96, 34.63], [1.18, 1.1, 34.63], [1.18, 1.1, 32.35], [2.75, 8.95, 32.41], [2.76, 8.94, 30.14], [1.18, 1.1, 30.09], [1.18, 1.1, 27.97], [2.73, 8.97, 27.81], [5.89, 5.81, 39.06], [4.32, 7.38, 39.29], [4.32, 7.38, 36.9], [5.89, 5.81, 36.91], [5.88, 5.81, 34.63], [4.31, 7.38, 34.63], [4.32, 7.38, 32.33], [5.88, 5.81, 32.37], [5.88, 5.81, 30.05], [4.32, 7.38, 30.04], [4.3, 7.39, 27.81], [5.89, 5.81, 27.68], [9.03, 5.81, 39.06], [7.46, 7.38, 39.29], [7.45, 7.38, 36.9], [9.02, 5.81, 36.91], [9.02, 5.81, 34.63], [7.45, 7.38, 34.63], [7.45, 7.38, 32.33], [9.02, 5.81, 32.4], [9.0, 5.81, 30.12], [7.45, 7.38, 30.04], [7.47, 7.39, 27.81], [9.05, 5.81, 27.79], [2.75, 5.81, 39.06], [1.18, 7.38, 39.29], [1.18, 7.38, 36.9], [2.75, 5.81, 36.91], [2.74, 5.81, 34.63], [1.18, 7.38, 34.63], [1.18, 7.38, 32.34], [2.75, 5.81, 32.4], [2.77, 5.81, 30.11], [1.18, 7.38, 30.09], [1.18, 7.39, 27.97], [2.72, 5.81, 27.79]], "relaxed_positions_A": [[1.18, 3.01, 6.79], [1.18, 8.67, 7.05], [1.18, 5.86, 8.29], [3.53, 1.21, 8.02], [3.53, 4.16, 9.09], [3.53, 7.83, 9.83], [1.18, 1.58, 10.38], [1.18, 5.38, 11.33], [1.18, 8.3, 12.12], [3.53, 3.59, 12.14], [3.53, 0.65, 12.96], [3.53, 6.33, 13.86], [1.18, 3.1, 14.32], [1.18, 8.77, 15.21], [1.18, 5.83, 16.03], [3.53, 1.12, 16.05], [3.53, 4.06, 16.87], [3.53, 7.81, 17.77], [1.18, 1.61, 18.23], [1.18, 5.36, 19.12], [1.18, 8.3, 19.95], [3.53, 3.59, 19.96], [3.5, 0.67, 20.78], [3.48, 6.27, 21.69], [1.18, 3.12, 22.34], [1.18, 8.72, 23.04], [1.18, 5.8, 24.0], [3.47, 1.14, 23.91], [3.83, 4.05, 25.12], [3.72, 7.54, 25.22], [5.89, 3.01, 6.79], [5.89, 8.67, 7.05], [5.88, 5.86, 8.29], [8.24, 1.21, 8.02], [8.24, 4.16, 9.09], [8.24, 7.83, 9.83], [5.89, 1.58, 10.38], [5.88, 5.38, 11.33], [5.88, 8.3, 12.12], [8.24, 3.59, 12.14], [8.24, 0.65, 12.96], [8.24, 6.33, 13.86], [5.88, 3.1, 14.32], [5.88, 8.77, 15.21], [5.88, 5.83, 16.03], [8.24, 1.12, 16.05], [8.24, 4.06, 16.87], [8.24, 7.81, 17.77], [5.88, 1.61, 18.23], [5.88, 5.36, 19.12], [5.88, 8.3, 19.95], [8.24, 3.59, 19.96], [8.27, 0.67, 20.78], [8.29, 6.27, 21.69], [5.88, 3.13, 22.16], [5.88, 8.9, 22.96], [5.88, 5.89, 23.75], [8.3, 1.14, 23.91], [7.94, 4.05, 25.12], [8.05, 7.54, 25.22], [5.89, 2.68, 39.04], [4.32, 4.25, 39.26], [4.32, 4.24, 36.87], [5.89, 2.67, 36.88], [5.89, 2.68, 34.6], [4.32, 4.25, 34.6], [4.32, 4.25, 32.28], [5.89, 2.68, 32.4], [5.89, 2.69, 30.13], [4.31, 4.24, 30.0], [4.31, 4.24, 27.83], [5.89, 2.69, 27.8], [9.03, 2.68, 39.04], [7.46, 4.25, 39.26], [7.46, 4.24, 36.87], [9.03, 2.67, 36.88], [9.02, 2.68, 34.6], [7.46, 4.25, 34.6], [7.45, 4.25, 32.28], [9.02, 2.68, 32.42], [9.04, 2.66, 30.14], [7.46, 4.24, 30.0], [7.46, 4.24, 27.83], [9.02, 2.68, 27.85], [2.75, 2.68, 39.04], [1.18, 4.25, 39.26], [1.18, 4.24, 36.87], [2.75, 2.67, 36.88], [2.75, 2.68, 34.6], [1.18, 4.25, 34.6], [1.18, 4.23, 32.29], [2.75, 2.68, 32.42], [2.73, 2.66, 30.14], [1.18, 4.25, 30.0], [1.18, 4.24, 27.89], [2.75, 2.68, 27.85], [5.89, 8.96, 39.04], [4.32, 1.1, 39.26], [4.32, 1.1, 36.87], [5.89, 8.96, 36.88], [5.89, 8.96, 34.6], [4.32, 1.11, 34.6], [4.31, 1.1, 32.3], [5.89, 8.96, 32.41], [5.89, 8.95, 30.13], [4.33, 1.1, 29.96], [4.32, 1.1, 27.85], [5.89, 8.94, 27.8], [9.03, 8.96, 39.04], [7.46, 1.1, 39.26], [7.46, 1.1, 36.87], [9.03, 8.96, 36.88], [9.02, 8.96, 34.6], [7.46, 1.11, 34.6], [7.46, 1.1, 32.3], [9.02, 8.95, 32.42], [9.04, 8.98, 30.15], [7.44, 1.1, 29.96], [7.45, 1.1, 27.85], [9.03, 8.96, 27.85], [2.75, 8.96, 39.04], [1.18, 1.1, 39.26], [1.18, 1.1, 36.87], [2.75, 8.96, 36.88], [2.75, 8.96, 34.6], [1.18, 1.11, 34.6], [1.18, 1.1, 32.32], [2.76, 8.95, 32.42], [2.73, 8.98, 30.15], [1.18, 1.11, 29.94], [1.18, 1.11, 27.74], [2.74, 8.96, 27.85], [5.89, 5.82, 39.04], [4.32, 7.39, 39.26], [4.32, 7.39, 36.87], [5.89, 5.82, 36.88], [5.89, 5.82, 34.6], [4.32, 7.39, 34.6], [4.32, 7.39, 32.28], [5.89, 5.82, 32.4], [5.89, 5.82, 30.11], [4.31, 7.39, 30.0], [4.3, 7.39, 27.83], [5.88, 5.82, 27.74], [9.03, 5.82, 39.04], [7.46, 7.39, 39.26], [7.46, 7.39, 36.87], [9.03, 5.82, 36.88], [9.02, 5.82, 34.6], [7.46, 7.39, 34.6], [7.45, 7.39, 32.28], [9.03, 5.82, 32.41], [9.01, 5.81, 30.13], [7.46, 7.39, 30.0], [7.47, 7.39, 27.83], [9.03, 5.81, 27.83], [2.75, 5.82, 39.04], [1.18, 7.39, 39.26], [1.18, 7.39, 36.87], [2.75, 5.82, 36.88], [2.75, 5.82, 34.6], [1.18, 7.39, 34.6], [1.18, 7.4, 32.29], [2.74, 5.82, 32.41], [2.76, 5.81, 30.13], [1.18, 7.38, 30.0], [1.18, 7.39, 27.91], [2.74, 5.81, 27.83]], "largest_force_eV_per_A": 0.058}, "run_times": ["structure search with the learned potential PET-MAD and D3 (168 atoms): 214 s on 16 vCPUs (AMD EPYC).", "r²SCAN+rVV10 potentials and edges of a bulk crystal in our DFT code (12 atoms): 4 s on 16 vCPUs (AMD EPYC).", "HSE06 band edges of a bulk crystal in our DFT code (12 atoms): 7 s on 16 vCPUs (AMD EPYC).", "r²SCAN+rVV10 relaxation of a slab in our DFT code, 3 runs (60 to 168 atoms): 20 to 677 s each on 16 vCPUs (AMD EPYC).", "r²SCAN+rVV10 single point of a slab in our DFT code (168 atoms): 379 s on 60 vCPUs (Intel Xeon).", "r²SCAN+rVV10 single point of a slab in our DFT code, 2 runs (60 to 108 atoms): 143 to 256 s each on 16 vCPUs (AMD EPYC, Intel Xeon)."]}